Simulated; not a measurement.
{"material": "amorphous Al₅₅Si₄₅ oxynitride with 33% N", "family": "silicate, aluminate and oxynitride glasses", "design": {"Al": 55, "Mg": 0, "Sr": 0, "La": 0, "Y": 0, "Sc": 0, "Ta": 0, "Ti": 0, "nitrogen": 33}, "nominal_atomic_percent": {"Al": 22.17, "Si": 18.14, "O": 39.99, "N": 19.7}, "method": "One small cell of this glass, which a learned potential quenched from the melt. r²SCAN in the DFT code relaxed the atoms without spin, in a cell whose volume the potential had set, and HSE06 was run on the result. A gap lies between a cell's highest filled and lowest empty levels at Γ, so tail and defect states count. The formation energy is from the elements' crystals and O₂ and N₂ molecules, with no correction. The quench is many orders of magnitude faster than any real melt's, and the glass has no hydrogen or pores, so a deposited film may be denser or lighter. This composition may crystallise, unmix or lose nitrogen when it is really melted.", "check_against_measurements": "None of these values has been checked against measurements.", "atoms_in_the_cell": {"Al": 18, "N": 16, "O": 33, "Si": 15}, "shows_crystalline_order": false, "formation_energy_ev_per_atom": -2.348, "r2scan_gap_ev": 3.377, "hse06_gap_ev": 4.286, "relaxation": {"converged": true, "steps": 11, "energy_change_ev": -0.141, "largest_force_left_ev_per_angstrom": 0.014}, "structure_from_the_learned_potential": {"cubic_cell_side_angstrom": 9.94, "positions_angstrom": {"Al": [[5.945, 9.092, 3.587], [4.302, 6.848, 7.346], [8.69, 6.163, 7.625], [1.145, 2.201, 7.607], [1.015, 3.601, 4.95], [4.306, 1.533, 8.323], [0.43, 0.621, 0.108], [2.705, 9.146, 3.74], [9.242, 3.42, 9.073], [1.462, 3.628, 1.319], [8.897, 7.05, 2.3], [5.134, 8.931, 6.321], [8.069, 4.445, 1.902], [5.898, 6.753, 1.337], [4.443, 1.469, 5.148], [1.755, 5.154, 7.583], [2.036, 6.977, 1.673], [6.542, 3.466, 7.732]], "N": [[3.619, 3.047, 1.655], [4.944, 5.33, 0.666], [2.716, 7.322, 3.33], [4.312, 4.898, 3.935], [3.381, 5.613, 8.228], [6.625, 3.245, 1.695], [5.665, 2.489, 4.198], [8.45, 7.55, 8.825], [8.978, 9.75, 6.172], [3.217, 7.52, 0.352], [1.16, 9.019, 9.231], [8.519, 6.698, 5.814], [5.351, 2.872, 9.084], [8.686, 8.384, 3.557], [9.549, 1.541, 8.585], [7.057, 0.459, 2.929]], "O": [[2.155, 5.276, 0.867], [7.556, 6.136, 1.517], [7.016, 4.948, 4.179], [2.56, 0.131, 2.274], [1.844, 4.731, 5.938], [5.742, 4.231, 6.354], [1.586, 9.581, 4.985], [3.089, 2.421, 4.511], [9.269, 0.057, 1.326], [4.405, 7.186, 5.571], [0.868, 3.807, 8.343], [9.624, 1.029, 3.755], [4.914, 0.745, 6.748], [9.509, 3.833, 0.891], [3.559, 8.496, 7.723], [0.28, 7.202, 1.071], [7.223, 9.848, 8.368], [7.476, 2.127, 7.091], [6.624, 8.747, 5.245], [5.401, 7.41, 3.035], [1.607, 1.888, 0.722], [9.192, 5.516, 3.167], [8.043, 4.534, 8.263], [9.287, 4.074, 5.239], [5.916, 7.724, 7.636], [0.719, 2.004, 5.88], [1.627, 3.832, 3.168], [0.536, 6.373, 8.247], [2.774, 1.886, 7.698], [6.179, 8.146, 0.321], [4.915, 0.999, 1.907], [4.389, 9.665, 4.465], [3.608, 0.377, 9.713]], "Si": [[6.941, 8.314, 8.864], [3.33, 3.569, 3.341], [0.289, 0.548, 5.198], [2.883, 8.801, 9.217], [4.112, 6.631, 3.992], [8.527, 5.361, 4.708], [0.131, 7.649, 9.327], [8.266, 8.353, 5.274], [5.199, 3.617, 0.7], [8.3, 0.822, 7.52], [6.15, 1.862, 2.647], [5.708, 4.115, 4.734], [8.682, 0.046, 2.825], [3.322, 1.238, 1.351], [3.502, 5.865, 9.877]]}}, "structure_relaxed_by_dft": {"cubic_cell_side_angstrom": 9.94, "positions_angstrom": {"Al": [[5.914, 9.138, 3.579], [4.264, 6.86, 7.343], [8.711, 6.141, 7.616], [1.12, 2.197, 7.656], [1.186, 3.533, 4.963], [4.282, 1.562, 8.323], [0.394, 0.634, 0.132], [2.664, 9.139, 3.748], [9.247, 3.445, 9.15], [1.502, 3.623, 1.357], [8.903, 7.069, 2.302], [5.122, 8.957, 6.307], [8.013, 4.454, 2.013], [5.889, 6.777, 1.34], [4.331, 1.481, 5.179], [1.785, 5.134, 7.618], [2.025, 6.964, 1.667], [6.572, 3.445, 7.672]], "N": [[3.663, 3.017, 1.622], [4.96, 5.346, 0.664], [2.681, 7.319, 3.338], [4.371, 4.935, 3.917], [3.414, 5.595, 8.24], [6.609, 3.217, 1.658], [5.435, 2.534, 4.083], [8.435, 7.53, 8.808], [8.96, 9.716, 6.181], [3.186, 7.533, 0.342], [1.136, 9.047, 9.235], [8.498, 6.641, 5.797], [5.35, 2.903, 9.022], [8.685, 8.4, 3.559], [9.507, 1.562, 8.611], [7.057, 0.513, 2.997]], "O": [[2.18, 5.272, 0.859], [7.541, 6.152, 1.565], [7.177, 4.751, 4.031], [2.523, 0.153, 2.304], [1.899, 4.717, 5.983], [5.85, 4.252, 6.266], [1.573, 9.568, 5.014], [2.969, 2.482, 4.603], [9.233, 0.059, 1.345], [4.384, 7.204, 5.571], [0.874, 3.808, 8.403], [9.646, 1.025, 3.772], [4.896, 0.77, 6.747], [9.492, 3.841, 0.971], [3.533, 8.506, 7.727], [0.28, 7.218, 1.06], [7.211, 9.853, 8.385], [7.457, 2.089, 7.003], [6.608, 8.733, 5.24], [5.382, 7.446, 3.038], [1.605, 1.883, 0.73], [9.281, 5.574, 3.173], [8.058, 4.506, 8.251], [9.42, 4.036, 5.191], [5.896, 7.737, 7.632], [0.699, 1.966, 5.939], [1.745, 3.865, 3.158], [0.551, 6.384, 8.236], [2.765, 1.925, 7.67], [6.179, 8.159, 0.317], [4.894, 0.9, 1.911], [4.351, 9.683, 4.482], [3.584, 0.395, 9.707]], "Si": [[6.934, 8.318, 8.854], [3.451, 3.521, 3.345], [0.276, 0.54, 5.227], [2.856, 8.824, 9.216], [4.087, 6.647, 3.988], [8.645, 5.31, 4.686], [0.126, 7.652, 9.303], [8.254, 8.318, 5.269], [5.214, 3.626, 0.651], [8.283, 0.817, 7.519], [6.093, 1.847, 2.596], [5.759, 4.124, 4.659], [8.671, 0.072, 2.853], [3.31, 1.212, 1.352], [3.515, 5.885, 9.879]]}}, "run_times": ["a learned potential's quench at 7 K/ps in LAMMPS, 4 melts to a run, 4 runs (399 to 402 atoms): 4,007 to 4,403 s each on 4 vCPUs (AMD EPYC).", "a learned potential's quench of 6 small cells in LAMMPS (82 atoms): 211 s on 4 vCPUs (AMD EPYC).", "r²SCAN relaxation, 6 runs (79 to 82 atoms): 27 to 57 s each on 16 vCPUs (Intel Xeon).", "r²SCAN single point, 6 runs (79 to 82 atoms): 7 to 25 s each on 16 vCPUs (Intel Xeon).", "HSE06 single point, 6 runs (79 to 82 atoms): 21 to 45 s each on 16 vCPUs (Intel Xeon)."]}